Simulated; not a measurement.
{"material": "P2₁/c ZnAs₂(010) on R-3m RbDyS₂(10-14)", "family": "junctions of semiconductors and insulators", "design": {"substrate": "RbDyS2", "film": "ZnAs2", "fit": 1}, "method": "One abrupt interface between two stoichiometric slabs in vacuum, at 0 K, with the film strained to the substrate. Indices are on the axes of each space group's standard setting. Each crystal was relaxed beforehand in r²SCAN+rVV10 in VASP. The learned potential PET-MAD ranked its faces and endings, and with D3 chose the arrangement, and but for magnetic metals and some other magnets set the film's thinning and inner displacements and each slab's far face, which DFT holds as they are. r²SCAN+rVV10 in our DFT code (PAW, 480 eV, dipole correction) relaxed up to 6 Å on each side of the interface, and the same atoms of each slab alone, for up to three pairs of endings. The values are those of the pair with the highest work of separation less the cost of its two cuts, which is the potential's less what the bare slabs gain in DFT. Band edges are those of the unstrained bulk crystals in HSE06, plus any spin–orbit shift from r²SCAN in VASP, lined up by the atoms' potentials in each slab's middle, and followed to the interface along any field there.", "check_against_measurements": {"summary": "The valence offsets were compared with published measurements on 103 pairs, whatever face was measured, and the conduction offsets on 40, many of them derived from measured gaps. They were 0.91 and 0.93 eV off (root mean square). Half of the valence offsets were within 0.38 eV, but 19 missed by over 1 eV, and the worst by 3.9 eV. Sorted afterwards, those with a face that is said to be made neutral by a partly filled plane, or with a warning of a field, did no better than predicting no change, and those with a gap of over 6 eV were about 1.2 eV off. The work and the dipole are unchecked. About a fifth of the library was added after this comparison: most of its magnets, ordered alloys and semimetals, every crystal of over 24 atoms, and those with Pr, Nd or a noble gas.", "properties": {"valence offset": {"bar": "missed, with a mean error in a change of 0.92 eV, against a bar of 0.35 and 1.76 for predicting no change", "least_change_taken_as_resolved": "0.95 eV"}, "conduction offset": {"bar": "missed, with a mean error in a change of 0.70 eV, against a bar of 0.35 and 1.42 for predicting no change", "least_change_taken_as_resolved": "0.95 eV"}}}, "known_limit": "Where our DFT code holds a lanthanide's 4f shell in the core, it uses pslibrary's PAW files with an added f projector. That projector was set by agreement with VASP, so a repeat in VASP isn't wholly independent.", "warnings": ["The 4f electrons of Dy are held in the core, as for a trivalent atom, by pslibrary's PAW files with an added f projector that was set by agreement with VASP.", "Nothing tests how far the two crystals would react in time, or whether this interface could be grown. Other faces, endings or oxygen contents can give very different values."], "caution": "Some of these results are doubtful; see the notes after them.", "substrate": {"formula": "RbDyS2", "space_group": "R-3m", "lattice_lengths_A": [4.041, 4.041, 22.827], "face": "(10-14)", "cells_in_the_ending": 1, "outer_planes_before_relaxing": "RbDyS, S at 0.5 Å, RbDyS at 3.1 Å", "on_the_relaxed_bare_face": "each element's outermost atom lies at a depth of 0.0 Å for Rb, 0.1 Å for S and 0.5 Å for Dy", "hse06_gap_eV": 3.14, "r2scan_rvv10_gap_without_spin_orbit_coupling_eV": 2.6, "spin_orbit_coupling_included": true, "bare_ionisation_energy_eV": 5.17, "bare_electron_affinity_eV": 2.03}, "film": {"formula": "ZnAs2", "space_group": "P2_1/c", "lattice_lengths_A": [9.262, 7.651, 7.978], "face": "(010)", "cells_in_the_ending": 1, "outer_planes_before_relaxing": "As₂, ZnAs at 0.6 Å, Zn₂As₂ at 1.9 Å, ZnAs at 3.1 Å (the cut goes through a plane of As₄, and leaves it partly filled, with As₂)", "on_the_relaxed_bare_face": "each element's outermost atom lies at a depth of 0.0 Å for As and 0.8 Å for Zn", "note": "The lattice lengths are the unstrained crystal's, and the bare levels the strained film's.", "hse06_gap_eV": 0.88, "r2scan_rvv10_gap_without_spin_orbit_coupling_eV": 0.49, "spin_orbit_coupling_included": true, "bare_ionisation_energy_eV": 5.31, "bare_electron_affinity_eV": 4.43}, "fit": "2 cells of ZnAs₂(010) on 4 of RbDyS₂(10-14), with [001] along [1-210], in 144.3 Å² and 256 atoms; the film is strained by +1.3% and −1.3% in the plane and +0.5% along its normal", "values": {"valence_offset_eV": -0.0, "conduction_offset_eV": -2.26, "work_of_separation_J_per_m2": 0.33, "shortest_distance_across_A": 3.08, "interface_dipole_eV": 0.15, "alignment": "between types I and II, as the two valence edges are nearly level"}, "standard_errors": {}, "definitions": {"valence_offset_eV": "The film's valence edge less the substrate's.", "conduction_offset_eV": "The film's conduction edge less the substrate's.", "work_of_separation_J_per_m2": "The energy to part the interface into two relaxed slabs, with the film still strained.", "shortest_distance_across_A": "The shortest distance between an atom of the substrate and one of the film.", "interface_dipole_eV": "How far joining raises the film's levels against the substrate's, from where a common vacuum level puts them."}, "search": ["the learned potential PET-MAD, with D3's dispersion, relaxed 32 placings, and has a work of separation of 0.40 J/m² for this one", "RbDyS₂ ends, before relaxing and in one cell of its face, in RbDyS, S at 0.5 Å, RbDyS at 3.1 Å", "ZnAs₂ ends, before relaxing and in one cell of its face, in As₂, ZnAs at 0.6 Å, Zn₂As₂ at 1.9 Å, ZnAs at 3.1 Å (the cut goes through a plane of As₄, and leaves it partly filled, with As₂)", "the potential has no spin, and was given Y in place of Dy"], "other_endings": [], "bonding": "shortest distance across 3.08 Å (As–Dy, the film's atom first); contacts within 1.17 times their covalent radii and 0.7 Å of both atoms' shortest: As–Dy 2.8 per nm² at 3.08–3.14 Å, As–Rb 1.4 per nm² at 3.78–3.79 Å", "structure": {"cell_A": [[-8.083, 0.0, 0.0], [-4.041, -17.852, 0.0], [0.0, 0.0, 57.6]], "symbols": "S Rb Dy S S Rb Dy S S Rb Dy S S Rb Dy S S Rb Dy S S Rb Dy S S Rb Dy S S Rb Dy S S Rb Dy S S Rb Dy S S Rb Dy S S Rb Dy S S Rb Dy S S Rb Dy S S Rb Dy S S Rb Dy S S Rb Dy S S Rb Dy S S Rb Dy S S Rb Dy S S Rb Dy S S Rb Dy S S Rb Dy S S Rb Dy S S Rb Dy S S Rb Dy S S Rb Dy S S Rb Dy S As As As Zn As Zn Zn As Zn As As As As As As Zn As Zn Zn As Zn As As As As As As Zn As Zn Zn As Zn As As As As As As Zn As Zn Zn As Zn As As As As As As Zn As Zn Zn As Zn As As As As As As Zn As Zn Zn As Zn As As As As As As Zn As Zn Zn As Zn As As As As As As Zn As Zn Zn As Zn As As As As As As Zn As Zn Zn As Zn As As As As As As Zn As Zn Zn As Zn As As As As As As Zn As Zn Zn As Zn As As As As As As Zn As Zn Zn As Zn As As As", "substrate_atoms": 112, "positions_from_the_learned_potential_A": [[-6.06, -8.39, 6.82], [-8.08, -2.14, 6.78], [-8.08, -6.67, 7.25], [-6.06, -4.76, 7.24], [-8.08, -6.57, 9.89], [-6.06, -0.27, 10.0], [-6.06, -4.66, 10.0], [-4.04, -2.82, 10.22], [-6.06, -4.72, 12.78], [-8.08, -7.32, 13.01], [-8.08, -2.86, 13.01], [-6.06, -0.99, 13.24], [-8.08, -2.89, 15.77], [-6.06, -5.49, 15.99], [-6.06, -1.03, 15.99], [-4.04, -8.09, 16.22], [-6.06, -1.06, 18.75], [-8.08, -3.66, 18.98], [-8.08, -8.12, 18.98], [-6.06, -6.26, 19.2], [-8.1, -8.16, 21.74], [-6.06, -1.8, 22.02], [-6.1, -6.3, 21.97], [-4.07, -4.41, 22.13], [-6.15, -6.28, 24.64], [-8.05, -8.85, 25.39], [-8.17, -4.35, 24.83], [-6.15, -2.58, 25.18], [-2.02, -8.39, 6.82], [-4.04, -2.14, 6.78], [-4.04, -6.67, 7.25], [-2.02, -4.76, 7.24], [-4.04, -6.57, 9.89], [-2.02, -0.27, 10.0], [-2.02, -4.66, 10.0], [-8.08, -2.82, 10.22], [-2.02, -4.72, 12.78], [-4.04, -7.32, 13.01], [-4.04, -2.86, 13.01], [-2.02, -0.99, 13.24], [-4.04, -2.89, 15.77], [-2.02, -5.49, 15.99], [-2.02, -1.03, 15.99], [-8.08, -8.09, 16.22], [-2.02, -1.06, 18.75], [-4.04, -3.66, 18.98], [-4.04, -8.12, 18.98], [-2.02, -6.26, 19.2], [-4.06, -8.16, 21.75], [-2.03, -1.79, 22.08], [-2.05, -6.31, 21.99], [-8.14, -4.41, 22.12], [-2.11, -6.29, 24.7], [-4.06, -8.85, 25.28], [-4.15, -4.36, 24.83], [-2.12, -2.62, 25.31], [-6.06, -17.32, 6.82], [-8.08, -11.07, 6.78], [-8.08, -15.59, 7.25], [-6.06, -13.68, 7.24], [-8.08, -15.5, 9.89], [-6.06, -9.2, 10.0], [-6.06, -13.59, 10.0], [-4.04, -11.75, 10.22], [-6.06, -13.65, 12.78], [-8.08, -16.24, 13.01], [-8.08, -11.78, 13.01], [-6.06, -9.92, 13.24], [-8.08, -11.82, 15.77], [-6.06, -14.42, 15.99], [-6.06, -9.95, 15.99], [-4.04, -17.01, 16.22], [-6.06, -9.99, 18.75], [-8.08, -12.59, 18.98], [-8.08, -17.05, 18.98], [-6.06, -15.18, 19.2], [-8.06, -17.09, 21.74], [-6.04, -10.71, 22.08], [-6.02, -15.24, 21.99], [-4.0, -13.33, 22.13], [-5.95, -15.22, 24.7], [-8.11, -17.78, 25.38], [-7.98, -13.27, 24.83], [-5.95, -11.56, 25.3], [-10.1, -17.32, 6.82], [-4.04, -11.07, 6.78], [-4.04, -15.59, 7.25], [-10.1, -13.68, 7.24], [-4.04, -15.5, 9.89], [-10.1, -9.2, 10.0], [-10.1, -13.59, 10.0], [-8.08, -11.75, 10.22], [-10.1, -13.65, 12.78], [-4.04, -16.24, 13.01], [-4.04, -11.78, 13.01], [-10.1, -9.92, 13.24], [-4.04, -11.82, 15.77], [-10.1, -14.42, 15.99], [-10.1, -9.95, 15.99], [-8.08, -17.01, 16.22], [-10.1, -9.99, 18.75], [-4.04, -12.59, 18.98], [-4.04, -17.05, 18.98], [-10.1, -15.18, 19.2], [-4.01, -17.09, 21.74], [-10.09, -10.72, 22.03], [-10.06, -15.23, 21.97], [-8.02, -13.34, 22.12], [-10.0, -15.2, 24.65], [-12.08, -17.78, 25.29], [-3.91, -13.29, 24.84], [-9.99, -11.5, 25.19], [-2.82, -0.77, 50.82], [-7.19, -0.84, 50.79], [-4.99, -17.2, 50.11], [-5.01, -0.01, 49.97], [-2.99, -2.3, 48.94], [-7.02, -12.35, 48.42], [-3.03, -12.38, 48.37], [-7.06, -2.32, 48.85], [-5.02, -17.35, 47.69], [-9.05, -17.42, 47.48], [-2.97, -0.83, 46.95], [-7.07, -0.8, 46.92], [-11.05, -14.14, 46.77], [-7.07, -14.09, 46.75], [-5.03, -15.38, 46.28], [-9.05, -15.47, 46.06], [-2.99, -12.49, 44.97], [-7.03, -2.24, 44.94], [-2.99, -2.24, 44.94], [-7.03, -12.49, 44.91], [-5.01, -15.45, 43.83], [-9.07, -15.41, 43.6], [-11.12, -14.09, 43.14], [-7.0, -14.13, 43.11], [-3.04, -0.86, 42.93], [-7.0, -0.9, 42.91], [-5.01, -17.44, 42.44], [-9.07, -17.39, 42.21], [-3.01, -2.5, 41.13], [-7.05, -12.75, 41.1], [-3.01, -12.75, 41.1], [-7.05, -2.5, 41.07], [-5.03, -17.39, 39.98], [-9.05, -17.44, 39.75], [-2.96, -0.89, 39.29], [-7.08, -0.86, 39.27], [-11.04, -14.12, 39.08], [-7.08, -14.08, 39.06], [-5.03, -15.4, 38.6], [-9.05, -15.44, 38.37], [-2.99, -12.49, 37.28], [-7.03, -2.24, 37.25], [-2.99, -2.24, 37.25], [-7.03, -12.49, 37.22], [-5.01, -15.45, 36.14], [-9.07, -15.41, 35.91], [-11.12, -14.09, 35.45], [-7.0, -14.13, 35.42], [-3.04, -0.86, 35.24], [-7.0, -0.9, 35.22], [-5.01, -17.44, 34.75], [-9.07, -17.39, 34.52], [-3.01, -2.5, 33.44], [-7.05, -12.75, 33.42], [-3.01, -12.75, 33.41], [-7.05, -2.5, 33.38], [-5.04, -17.39, 32.3], [-9.04, -17.46, 32.08], [-2.95, -0.91, 31.59], [-7.05, -0.84, 31.57], [-11.15, -14.18, 31.43], [-7.19, -14.14, 31.41], [-5.14, -15.42, 30.92], [-9.17, -15.49, 30.68], [-3.12, -12.65, 29.5], [-6.88, -2.58, 29.95], [-2.88, -2.62, 29.88], [-7.21, -12.68, 29.42], [-5.21, -15.08, 28.47], [-9.29, -15.75, 28.29], [-11.15, -14.26, 27.64], [-7.38, -14.34, 27.61], [-4.84, -9.7, 50.82], [-9.21, -9.77, 50.79], [-2.97, -8.28, 50.11], [-7.03, -8.94, 49.97], [-5.01, -11.23, 48.94], [-5.0, -3.43, 48.42], [-1.01, -3.45, 48.37], [-9.08, -11.25, 48.85], [-3.0, -8.43, 47.69], [-7.03, -8.5, 47.48], [-4.99, -9.76, 46.95], [-9.09, -9.72, 46.92], [-9.03, -5.22, 46.77], [-5.05, -5.16, 46.75], [-3.01, -6.46, 46.28], [-7.03, -6.55, 46.06], [-0.97, -3.56, 44.97], [-9.05, -11.16, 44.94], [-5.01, -11.16, 44.94], [-5.01, -3.56, 44.91], [-2.99, -6.52, 43.83], [-7.05, -6.48, 43.6], [-9.1, -5.17, 43.14], [-4.98, -5.21, 43.11], [-5.06, -9.79, 42.93], [-9.03, -9.82, 42.91], [-2.99, -8.51, 42.44], [-7.05, -8.47, 42.21], [-5.03, -11.42, 41.13], [-5.03, -3.82, 41.1], [-0.99, -3.82, 41.1], [-9.07, -11.42, 41.07], [-3.01, -8.47, 39.98], [-7.03, -8.51, 39.75], [-4.98, -9.82, 39.29], [-9.1, -9.78, 39.27], [-9.02, -5.2, 39.08], [-5.06, -5.16, 39.06], [-3.01, -6.47, 38.6], [-7.03, -6.52, 38.37], [-0.97, -3.56, 37.28], [-9.05, -11.16, 37.25], [-5.01, -11.16, 37.25], [-5.01, -3.56, 37.22], [-2.99, -6.52, 36.14], [-7.05, -6.48, 35.91], [-9.1, -5.17, 35.45], [-4.98, -5.21, 35.42], [-5.06, -9.79, 35.24], [-9.03, -9.82, 35.22], [-2.99, -8.51, 34.75], [-7.05, -8.47, 34.52], [-5.03, -11.42, 33.44], [-5.03, -3.82, 33.42], [-0.99, -3.82, 33.41], [-9.07, -11.42, 33.38], [-3.01, -8.46, 32.3], [-7.03, -8.54, 32.08], [-5.01, -9.83, 31.58], [-9.11, -9.77, 31.58], [-8.92, -5.25, 31.44], [-4.95, -5.22, 31.4], [-2.9, -6.49, 30.92], [-6.91, -6.57, 30.68], [-8.89, -3.73, 29.5], [-9.17, -11.51, 29.94], [-5.18, -11.55, 29.89], [-4.89, -3.75, 29.42], [-2.82, -6.15, 28.48], [-6.87, -6.82, 28.29], [-8.74, -5.36, 27.65], [-4.97, -5.39, 27.61]], "relaxed_positions_A": [[-6.06, -8.39, 6.82], [-8.08, -2.14, 6.78], [-8.08, -6.67, 7.25], [-6.06, -4.76, 7.24], [-8.08, -6.57, 9.89], [-6.06, -0.27, 10.0], [-6.06, -4.66, 10.0], [-4.04, -2.82, 10.22], [-6.06, -4.72, 12.78], [-8.08, -7.32, 13.01], [-8.08, -2.86, 13.01], [-6.06, -0.99, 13.24], [-8.08, -2.89, 15.77], [-6.06, -5.49, 15.99], [-6.06, -1.03, 15.99], [-4.04, -8.09, 16.22], [-6.06, -1.06, 18.75], [-8.08, -3.66, 18.98], [-8.08, -8.12, 18.98], [-6.06, -6.26, 19.2], [-8.09, -8.15, 21.76], [-6.07, -1.78, 21.98], [-6.08, -6.3, 21.95], [-4.06, -4.41, 22.12], [-6.13, -6.26, 24.66], [-8.05, -8.84, 25.26], [-8.15, -4.33, 24.78], [-6.14, -2.59, 25.19], [-2.02, -8.39, 6.82], [-4.04, -2.14, 6.78], [-4.04, -6.67, 7.25], [-2.02, -4.76, 7.24], [-4.04, -6.57, 9.89], [-2.02, -0.27, 10.0], [-2.02, -4.66, 10.0], [-8.08, -2.82, 10.22], [-2.02, -4.72, 12.78], [-4.04, -7.32, 13.01], [-4.04, -2.86, 13.01], [-2.02, -0.99, 13.24], [-4.04, -2.89, 15.77], [-2.02, -5.49, 15.99], [-2.02, -1.03, 15.99], [-8.08, -8.09, 16.22], [-2.02, -1.06, 18.75], [-4.04, -3.66, 18.98], [-4.04, -8.12, 18.98], [-2.02, -6.26, 19.2], [-4.06, -8.15, 21.76], [-2.03, -1.77, 22.04], [-2.04, -6.32, 21.97], [-8.12, -4.41, 22.12], [-2.09, -6.27, 24.71], [-4.06, -8.85, 25.19], [-4.13, -4.34, 24.78], [-2.1, -2.62, 25.31], [-6.06, -17.32, 6.82], [-8.08, -11.07, 6.78], [-8.08, -15.59, 7.25], [-6.06, -13.68, 7.24], [-8.08, -15.5, 9.89], [-6.06, -9.2, 10.0], [-6.06, -13.59, 10.0], [-4.04, -11.75, 10.22], [-6.06, -13.65, 12.78], [-8.08, -16.24, 13.01], [-8.08, -11.78, 13.01], [-6.06, -9.92, 13.24], [-8.08, -11.82, 15.77], [-6.06, -14.42, 15.99], [-6.06, -9.95, 15.99], [-4.04, -17.01, 16.22], [-6.06, -9.99, 18.75], [-8.08, -12.59, 18.98], [-8.08, -17.05, 18.98], [-6.06, -15.18, 19.2], [-8.07, -17.08, 21.76], [-6.05, -10.7, 22.03], [-6.04, -15.24, 21.97], [-4.01, -13.33, 22.12], [-5.98, -15.2, 24.7], [-8.1, -17.77, 25.26], [-8.01, -13.25, 24.79], [-5.97, -11.56, 25.31], [-10.1, -17.32, 6.82], [-4.04, -11.07, 6.78], [-4.04, -15.59, 7.25], [-10.1, -13.68, 7.24], [-4.04, -15.5, 9.89], [-10.1, -9.2, 10.0], [-10.1, -13.59, 10.0], [-8.08, -11.75, 10.22], [-10.1, -13.65, 12.78], [-4.04, -16.24, 13.01], [-4.04, -11.78, 13.01], [-10.1, -9.92, 13.24], [-4.04, -11.82, 15.77], [-10.1, -14.42, 15.99], [-10.1, -9.95, 15.99], [-8.08, -17.01, 16.22], [-10.1, -9.99, 18.75], [-4.04, -12.59, 18.98], [-4.04, -17.05, 18.98], [-10.1, -15.18, 19.2], [-4.02, -17.08, 21.76], [-10.09, -10.71, 21.99], [-10.08, -15.23, 21.95], [-8.04, -13.34, 22.12], [-10.03, -15.18, 24.67], [-12.09, -17.77, 25.2], [-3.94, -13.27, 24.78], [-10.02, -11.5, 25.19], [-2.83, -0.77, 50.84], [-7.2, -0.84, 50.8], [-4.99, -17.2, 50.12], [-5.02, -0.01, 49.98], [-2.99, -2.3, 48.95], [-7.02, -12.35, 48.43], [-3.03, -12.38, 48.38], [-7.06, -2.32, 48.86], [-5.03, -17.35, 47.7], [-9.05, -17.42, 47.49], [-2.97, -0.83, 46.96], [-7.07, -0.79, 46.93], [-11.05, -14.14, 46.78], [-7.08, -14.08, 46.76], [-5.04, -15.38, 46.29], [-9.05, -15.47, 46.07], [-3.0, -12.48, 44.99], [-7.04, -2.24, 44.96], [-3.0, -2.23, 44.95], [-7.04, -12.48, 44.92], [-5.01, -15.44, 43.84], [-9.07, -15.4, 43.61], [-11.12, -14.09, 43.15], [-7.0, -14.13, 43.13], [-3.04, -0.86, 42.94], [-7.01, -0.89, 42.92], [-5.01, -17.43, 42.45], [-9.07, -17.39, 42.23], [-3.01, -2.49, 41.14], [-7.05, -12.74, 41.12], [-3.01, -12.74, 41.11], [-7.05, -2.49, 41.08], [-5.04, -17.39, 39.99], [-9.05, -17.43, 39.77], [-2.97, -0.89, 39.3], [-7.08, -0.85, 39.28], [-11.05, -14.12, 39.1], [-7.08, -14.08, 39.07], [-5.03, -15.39, 38.62], [-9.05, -15.44, 38.39], [-3.0, -12.48, 37.3], [-7.04, -2.24, 37.27], [-3.0, -2.23, 37.26], [-7.04, -12.48, 37.23], [-5.01, -15.44, 36.15], [-9.07, -15.4, 35.92], [-11.12, -14.09, 35.46], [-7.0, -14.13, 35.44], [-3.04, -0.86, 35.25], [-7.01, -0.89, 35.23], [-5.01, -17.43, 34.76], [-9.07, -17.39, 34.54], [-3.01, -2.49, 33.45], [-7.05, -12.74, 33.43], [-3.01, -12.74, 33.42], [-7.05, -2.49, 33.39], [-5.05, -17.42, 32.29], [-9.05, -17.46, 32.08], [-2.98, -0.93, 31.59], [-7.04, -0.87, 31.58], [-11.17, -14.16, 31.43], [-7.16, -14.12, 31.4], [-5.13, -15.42, 30.91], [-9.17, -15.47, 30.67], [-3.1, -12.68, 29.46], [-6.89, -2.6, 29.91], [-2.91, -2.66, 29.86], [-7.18, -12.7, 29.38], [-5.16, -15.1, 28.4], [-9.25, -15.79, 28.28], [-11.08, -14.28, 27.6], [-7.36, -14.38, 27.57], [-4.85, -9.7, 50.84], [-9.22, -9.76, 50.8], [-2.97, -8.27, 50.12], [-7.04, -8.94, 49.98], [-5.01, -11.22, 48.95], [-5.0, -3.42, 48.43], [-1.01, -3.45, 48.38], [-9.08, -11.25, 48.86], [-3.01, -8.42, 47.7], [-7.03, -8.49, 47.49], [-4.99, -9.76, 46.96], [-9.09, -9.72, 46.93], [-9.03, -5.21, 46.78], [-5.05, -5.16, 46.76], [-3.02, -6.45, 46.29], [-7.03, -6.54, 46.07], [-0.97, -3.56, 44.99], [-9.06, -11.16, 44.96], [-5.02, -11.16, 44.95], [-5.02, -3.56, 44.92], [-2.99, -6.52, 43.84], [-7.05, -6.48, 43.61], [-9.1, -5.16, 43.15], [-4.98, -5.2, 43.13], [-5.06, -9.78, 42.94], [-9.03, -9.82, 42.92], [-2.99, -8.51, 42.45], [-7.05, -8.46, 42.23], [-5.03, -11.42, 41.14], [-5.03, -3.82, 41.12], [-0.99, -3.82, 41.11], [-9.07, -11.42, 41.08], [-3.02, -8.46, 39.99], [-7.03, -8.51, 39.77], [-4.99, -9.82, 39.3], [-9.1, -9.78, 39.28], [-9.03, -5.19, 39.1], [-5.06, -5.16, 39.07], [-3.01, -6.47, 38.62], [-7.03, -6.51, 38.39], [-0.97, -3.56, 37.3], [-9.06, -11.16, 37.27], [-5.02, -11.16, 37.26], [-5.02, -3.56, 37.23], [-2.99, -6.52, 36.15], [-7.05, -6.48, 35.92], [-9.1, -5.16, 35.46], [-4.98, -5.2, 35.44], [-5.06, -9.78, 35.25], [-9.03, -9.82, 35.23], [-2.99, -8.51, 34.76], [-7.05, -8.46, 34.54], [-5.03, -11.42, 33.45], [-5.03, -3.82, 33.43], [-0.99, -3.82, 33.42], [-9.07, -11.42, 33.39], [-3.01, -8.48, 32.29], [-7.03, -8.54, 32.08], [-5.02, -9.85, 31.59], [-9.08, -9.8, 31.58], [-8.96, -5.22, 31.42], [-4.95, -5.2, 31.4], [-2.92, -6.49, 30.91], [-6.94, -6.55, 30.67], [-8.92, -3.74, 29.46], [-9.15, -11.54, 29.91], [-5.17, -11.57, 29.87], [-4.93, -3.79, 29.38], [-2.87, -6.18, 28.4], [-6.91, -6.86, 28.27], [-8.77, -5.38, 27.61], [-5.05, -5.42, 27.56]], "largest_force_eV_per_A": 0.056}, "notes_on_the_results": {"warnings": ["ZnAs₂'s bare levels, and so the dipole, are those of its partly filled plane, and may be far from a real surface's. So may the line-up, where the crystals hardly bond."]}, "run_times": ["structure search with the learned potential PET-MAD and D3 (256 atoms): 301 s on 16 vCPUs (Intel Xeon).", "r²SCAN+rVV10 potentials and edges of a bulk crystal in our DFT code, 2 runs (4 to 24 atoms): 4 to 14 s each on 16 vCPUs (AMD EPYC).", "HSE06 band edges of a bulk crystal in our DFT code (4 atoms): 16 s on 16 vCPUs (AMD EPYC).", "HSE06 band edges of a bulk crystal in our DFT code (24 atoms): 10 s on 60 vCPUs (AMD EPYC).", "r²SCAN+rVV10 relaxation of a slab in our DFT code, 3 runs (112 to 256 atoms): 161 to 1,652 s each on 16 vCPUs (Intel Xeon).", "r²SCAN+rVV10 single point of a slab in our DFT code (256 atoms): 544 s on 60 vCPUs (Intel Xeon).", "r²SCAN+rVV10 single point of a slab in our DFT code, 2 runs (112 to 144 atoms): 150 to 367 s each on 16 vCPUs (Intel Xeon)."]}